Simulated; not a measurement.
{"series": "The slip by [1 -1 0] on (1 1 2) in NbAs-type crystals", "what_changes": "the crystal", "about": "These values are gathered from the members' own records, and the series may have further members that aren't given here. A pair of members is compared in the methods that have both. The methods disagree on it if two put it in opposite orders, each by more than any stated margin, and it's otherwise too close to tell if one is within that margin. Signs are counted likewise. A percentage is null where the mean size is within the margin. Agreement between methods doesn't show that they're right.", "quantities": [{"quantity": "the highest energy on the straight path, in mJ/m²", "methods_and_checks": ["r²SCAN relaxed a member in the DFT code, with plane waves and PAW, and any other functional is a single point on that structure, scaled to its own volume but for HSE06 and TASK. The energy of slip hasn't been checked against measurements."], "members": [{"member": "NbP", "r2SCAN": 3018.0, "PBEsol": 2973.0, "RPBE": 2732.0, "LDA": 3029.0}, {"member": "NbAs", "r2SCAN": 2472.0, "PBEsol": 2442.0, "RPBE": 2169.0, "LDA": 2518.0}, {"member": "TaP", "r2SCAN": 3142.0, "PBEsol": 3090.0, "RPBE": 2824.0, "LDA": 3159.0}], "agreement": {"margin": 5.0, "all methods": {"on_each_member's_sign": {"agree": 3, "disagree": 0}, "on_each_pair's_order": {"agree": 3, "disagree": 0}}, "PBEsol against r2SCAN": {"on_each_member's_sign": {"agree": 3, "disagree": 0}, "on_each_pair's_order": {"agree": 3, "disagree": 0}, "mean_difference": -42.3, "mean_absolute_difference_as_percent_of_the_mean_size": 1.5, "mean_absolute_difference_in_changes_between_members_as_percent_of_their_mean_size": 3.3}, "RPBE against r2SCAN": {"on_each_member's_sign": {"agree": 3, "disagree": 0}, "on_each_pair's_order": {"agree": 3, "disagree": 0}, "mean_difference": -302.0, "mean_absolute_difference_as_percent_of_the_mean_size": 10.5, "mean_absolute_difference_in_changes_between_members_as_percent_of_their_mean_size": 4.8}, "LDA against r2SCAN": {"on_each_member's_sign": {"agree": 3, "disagree": 0}, "on_each_pair's_order": {"agree": 3, "disagree": 0}, "mean_difference": 24.7, "mean_absolute_difference_as_percent_of_the_mean_size": 0.9, "mean_absolute_difference_in_changes_between_members_as_percent_of_their_mean_size": 5.2}}}]}